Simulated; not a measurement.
{"series": "On chlorides, heavier halides and chlorinated surfaces, a metal atom takes 1 dmpe", "what_changes": "the surface", "about": "These values are gathered from the members' own records, and the series may have further members that aren't given here. A pair of members is compared in the methods that have both. The methods disagree on it if two put it in opposite orders, each by more than any stated margin, and it's otherwise too close to tell if one is within that margin. Signs are counted likewise. A percentage is null where the mean size is within the margin. Agreement between methods doesn't show that they're right.", "quantities": [{"quantity": "the energy to take up the last ligand, in eV"}, {"quantity": "the energy for the atom to leave with its ligands, in eV"}, {"quantity": "the energy of the whole removal from this site, in eV"}, {"quantity": "the energy of the whole removal from the bulk crystal, in eV", "methods_and_checks": ["A model of a step in thermal atomic layer etching. Materials and reagents are varied systematically, so this pair needn't be a known or workable etch. Each value is the energy of its equation's right side less the left, so a large positive one is a very unfavourable step. What isn't in square brackets is a gas. Each gas is the one written molecule, though some would condense or form dimers, as those of Al and Ga do strongly. Plane-wave PAW DFT, with no zero-point terms. Learned potentials proposed the structures, r²SCAN+rVV10 converged them, and any other method is a single point on those. RPBE has no dispersion term, so can put a state that dispersion binds, as it does a large adsorbed molecule, far too high. This sort of step hasn't been checked against measurements on surfaces. With two or more ligands on the atom, one search alone can miss a far lower form. "], "members": [{"member": "CuCl(110)", "note": "[Cu's share of the crystal] + dmpe → CuCl(dmpe). It doesn't depend on the face. Its own record lists a doubt.", "r²SCAN+rVV10": -0.42, "HSE06-D3(BJ)": -0.11, "rev-vdW-DF2": -0.45, "ωB97M-V": -0.1}, {"member": "CuCl₂(001)", "note": "[Cu's share of the crystal] + dmpe → CuCl₂(dmpe). It doesn't depend on the face.", "r²SCAN+rVV10": -0.35, "HSE06-D3(BJ)": -0.17, "rev-vdW-DF2": -0.44, "RPBE": -0.94}, {"member": "LaCl₃(10-10)", "note": "[La's share of the crystal] + dmpe → LaCl₃(dmpe). It doesn't depend on the face.", "r²SCAN+rVV10": 1.52, "HSE06-D3(BJ)": 1.55, "rev-vdW-DF2": 1.36, "RPBE": 0.22, "ωB97M-V": 1.84}, {"member": "MgCl₂(10-14)", "note": "[Mg's share of the crystal] + dmpe → MgCl₂(dmpe). It doesn't depend on the face.", "r²SCAN+rVV10": 0.83, "HSE06-D3(BJ)": 0.83, "rev-vdW-DF2": 0.75, "RPBE": 0.15, "ωB97M-V": 0.95}, {"member": "MnCl₂(10-14)", "note": "[Mn's share of the crystal] + dmpe → MnCl₂(dmpe). It doesn't depend on the face.", "r²SCAN+rVV10": 0.38, "HSE06-D3(BJ)": 0.48, "rev-vdW-DF2": 0.14, "RPBE": -0.47, "ωB97M-V": 0.64}, {"member": "NiCl₂(10-14)", "note": "[Ni's share of the crystal] + dmpe → NiCl₂(dmpe). In r²SCAN+rVV10 another spin of NiCl₂(dmpe) lies within 0.3 eV, which the other methods didn't calculate and may prefer. The Ni ion's spin changes, on which methods differ much. It doesn't depend on the face.", "r²SCAN+rVV10": -0.53, "HSE06-D3(BJ)": -0.1, "rev-vdW-DF2": -1.24, "RPBE": -1.6, "ωB97M-V": 0.14}]}]}